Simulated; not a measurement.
{"series": "Local modes of Si_Hf–Si_Hf in hafnon, HfSiO₄, by charge", "what_changes": "the charge", "about": "These values are gathered from the members' own records, and the series may have further members that aren't given here. A pair of members is compared in the methods that have both. The methods disagree on it if two put it in opposite orders, each by more than any stated margin, and it's otherwise too close to tell if one is within that margin. Signs are counted likewise. A percentage is null where the mean size is within the margin. Agreement between methods doesn't show that they're right.", "quantities": [{"quantity": "the harmonic wavenumber of the highest local vibrational mode of the defect's light atoms and their neighbours, in cm⁻¹", "methods_and_checks": ["Plane-wave PAW DFT in VASP, by finite displacements, in cells of 64 to 224 sites. Each method relaxes the defect itself, on one fixed lattice. A mode counts as local only outside the host's phonon bands, so a defect with none may still vibrate faster than one whose mode lies in a gap between them. Another method's value is for the mode that is highest in r²SCAN, though it may not be that method's own highest. It's r²SCAN's value times their ratio, which may be from a smaller cell or fewer k-points. A small v is a vacancy. For modes of heavier atoms, r²SCAN passed a check against 45 measured lines in semiconductors, with none in an oxide. It found no mode for one. Its harmonic values of the rest were 2.0% off on average and 9% at worst, and its changes between defects in one host were 8% off, with the right sign in 269 of the 270 that were over 3%. HSE06 was about 2% off, and PBEsol and RPBE 3 to 4% too low."], "members": [{"member": "+2", "note": "In r²SCAN it lies in the gap between the host's phonon bands, from 681 to 877 cm⁻¹. The light atom with the largest share is Si (10%), which is nearest to O at 1.60 Å and O at 1.61 Å.", "r²SCAN": 753.0, "HSE06": 760.0, "PBEsol": 728.0, "RPBE": 735.0}, {"member": "+3", "note": "In r²SCAN it lies in the gap between the host's phonon bands, from 681 to 877 cm⁻¹. The light atom with the largest share is Si (12%), which is nearest to O at 1.60 Å and O at 1.61 Å.", "r²SCAN": 759.0, "HSE06": 768.0}], "agreement": {"margin": 10.0, "all methods": {"on_each_member's_sign": {"agree": 2, "disagree": 0}, "on_each_pair's_order": {"agree": 0, "disagree": 0, "too_close_to_tell": 1}}, "HSE06 against r²SCAN": {"on_each_member's_sign": {"agree": 2, "disagree": 0}, "on_each_pair's_order": {"agree": 0, "disagree": 0, "too_close_to_tell": 1}, "mean_difference": 8.0, "mean_absolute_difference_as_percent_of_the_mean_size": 1.1, "mean_absolute_difference_in_changes_between_members_as_percent_of_their_mean_size": null}}}]}